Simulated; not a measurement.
{"material": "R-3m RbTmS₂(10-14) on P-4m2 AlInP₂(100) [zincblende (110)]", "family": "junctions of semiconductors and insulators", "design": {"substrate": "AlInP2", "film": "RbTmS2", "fit": 1}, "method": "One abrupt interface between two stoichiometric slabs in vacuum, at 0 K, with the film strained to the substrate. Indices are on the axes of each space group's standard setting. Each crystal was relaxed beforehand in r²SCAN+rVV10 in VASP. The learned potential PET-MAD ranked its faces and endings, and with D3 chose the arrangement, and but for magnetic metals and some other magnets set the film's thinning and inner displacements and each slab's far face, which DFT holds as they are. r²SCAN+rVV10 in our DFT code (PAW, 480 eV, dipole correction) relaxed up to 6 Å on each side of the interface, and the same atoms of each slab alone, for up to three pairs of endings. The values are those of the pair with the highest work of separation less the cost of its two cuts, which is the potential's less what the bare slabs gain in DFT. Band edges are those of the unstrained bulk crystals in HSE06, plus any spin–orbit shift from r²SCAN in VASP, lined up by the atoms' potentials in each slab's middle, and followed to the interface along any field there.", "check_against_measurements": {"summary": "The valence offsets were compared with published measurements on 103 pairs, whatever face was measured, and the conduction offsets on 40, many of them derived from measured gaps. They were 0.91 and 0.93 eV off (root mean square). Half of the valence offsets were within 0.38 eV, but 19 missed by over 1 eV, and the worst by 3.9 eV. Sorted afterwards, those with a face that is said to be made neutral by a partly filled plane, or with a warning of a field, did no better than predicting no change, and those with a gap of over 6 eV were about 1.2 eV off. The work and the dipole are unchecked. About a fifth of the library was added after this comparison: most of its magnets, ordered alloys and semimetals, every crystal of over 24 atoms, and those with Pr, Nd or a noble gas.", "properties": {"valence offset": {"bar": "missed, with a mean error in a change of 0.92 eV, against a bar of 0.35 and 1.76 for predicting no change", "least_change_taken_as_resolved": "0.95 eV"}, "conduction offset": {"bar": "missed, with a mean error in a change of 0.70 eV, against a bar of 0.35 and 1.42 for predicting no change", "least_change_taken_as_resolved": "0.95 eV"}}}, "known_limit": "Where our DFT code holds a lanthanide's 4f shell in the core, it uses pslibrary's PAW files with an added f projector. That projector was set by agreement with VASP, so a repeat in VASP isn't wholly independent.", "warnings": ["Under this face, AlInP₂'s ordered cell has planes with unlike shares of In and Al, where a random alloy's are alike. So its bare levels and the values belong to this ordering and ending, and needn't be the alloy's.", "The 4f electrons of Tm are held in the core, as for a trivalent atom, by pslibrary's PAW files with an added f projector that was set by agreement with VASP.", "AlInP₂ is a small ordered cell, which stands for a crystal whose mixed atoms are usually disordered. Its gap and band edges may differ from a random one's by a few tenths of an eV.", "Nothing tests how far the two crystals would react in time, or whether this interface could be grown. Other faces, endings or oxygen contents can give very different values."], "caution": "Some of these results are doubtful; see the notes after them.", "substrate": {"formula": "AlInP2", "space_group": "P-4m2", "lattice_lengths_A": [4.0, 4.0, 5.688], "face": "(100)", "cells_in_the_ending": 1, "outer_planes_before_relaxing": "AlP, InP at 2.0 Å", "on_the_relaxed_bare_face": "each element's outermost atom lies at a depth of 0.0 Å for P, 0.7 Å for Al and 2.1 Å for In", "hse06_gap_eV": 2.19, "r2scan_rvv10_gap_without_spin_orbit_coupling_eV": 1.84, "spin_orbit_coupling_included": true, "bare_ionisation_energy_eV": 5.96, "bare_electron_affinity_eV": 3.77}, "film": {"formula": "RbTmS2", "space_group": "R-3m", "lattice_lengths_A": [3.982, 3.982, 22.815], "face": "(10-14)", "cells_in_the_ending": 1, "outer_planes_before_relaxing": "RbTmS, S at 0.5 Å, RbTmS at 3.1 Å", "on_the_relaxed_bare_face": "each element's outermost atom lies at a depth of 0.0 Å for Rb, 0.2 Å for S and 0.7 Å for Tm", "note": "The lattice lengths are the unstrained crystal's, and the bare levels the strained film's.", "hse06_gap_eV": 3.18, "r2scan_rvv10_gap_without_spin_orbit_coupling_eV": 2.65, "spin_orbit_coupling_included": true, "bare_ionisation_energy_eV": 4.93, "bare_electron_affinity_eV": 1.75}, "fit": "2 cells of RbTmS₂(10-14) on 3 of AlInP₂(100), with [1-210] along [010], in 68.2 Å² and 116 atoms; the film is strained by +0.4% and −4.0% in the plane and +1.1% along its normal", "values": {"valence_offset_eV": -0.79, "conduction_offset_eV": 0.21, "work_of_separation_J_per_m2": 0.79, "shortest_distance_across_A": 2.33, "interface_dipole_eV": -1.82, "alignment": "straddling (type I), with the lower conduction edge in AlInP₂ and the higher valence edge in AlInP₂"}, "standard_errors": {}, "definitions": {"valence_offset_eV": "The film's valence edge less the substrate's.", "conduction_offset_eV": "The film's conduction edge less the substrate's.", "work_of_separation_J_per_m2": "The energy to part the interface into two relaxed slabs, with the film still strained.", "shortest_distance_across_A": "The shortest distance between an atom of the substrate and one of the film.", "interface_dipole_eV": "How far joining raises the film's levels against the substrate's, from where a common vacuum level puts them."}, "search": ["the learned potential PET-MAD, with D3's dispersion, relaxed 32 placings of 2 pairs of endings, and has a work of separation of 0.78 J/m² for this one", "AlInP₂ ends, before relaxing and in one cell of its face, in AlP, InP at 2.0 Å", "RbTmS₂ ends, before relaxing and in one cell of its face, in RbTmS, S at 0.5 Å, RbTmS at 3.1 Å", "AlInP₂'s indices are on its ordered cell's axes, and its (100) is the (110) face of its parent zincblende", "the potential has no spin, and was given Y in place of Tm"], "other_endings": ["in the same DFT with AlInP₂ ending in InP, AlP at 2.0 Å, which ranks 0.12 J/m² behind: valence offset −0.62 eV, conduction offset +0.38 eV, dipole −1.47 eV and work of separation 0.68 J/m², with a bare ionisation energy of 5.78 eV for AlInP₂ and S–In nearest across (its joined cell's furthest atom, of Rb, moved 0.70 Å)"], "bonding": "shortest distance across 2.33 Å (S–Al, the film's atom first); contacts within 1.17 times their covalent radii and 0.7 Å of both atoms' shortest: S–Al 2.9 per nm² at 2.33–2.38 Å, Tm–P 2.9 per nm² at 2.84 Å, Rb–P 2.9 per nm² at 3.08–3.29 Å, Rb–In 1.5 per nm² at 3.85 Å", "structure": {"cell_A": [[4.0, 0.0, 0.0], [0.0, 17.064, 0.0], [0.0, 0.0, 53.76]], "symbols": "In P Al P In P Al P In P Al P In P Al P In P Al P In P Al P In P Al P In P Al P In P Al P In P Al P In P Al P In P Al P In P Al P In P Al P In P Al P S Rb Tm S S Rb Tm S S Rb Tm S S Rb Tm S S Rb Tm S S Rb Tm S S Rb Tm S S Rb Tm S S Rb Tm S S Rb Tm S S Rb Tm S S Rb Tm S S Rb Tm S S Rb Tm S", "substrate_atoms": 60, "positions_from_the_learned_potential_A": [[3.99, 16.64, 7.66], [1.99, 3.94, 7.08], [2.0, 2.82, 9.17], [4.0, 1.53, 9.22], [0.0, 17.05, 11.26], [2.0, 4.11, 11.21], [2.0, 2.84, 13.23], [0.0, 1.55, 13.23], [0.0, 0.0, 15.23], [2.0, 4.14, 15.23], [2.0, 2.84, 17.23], [0.0, 1.55, 17.23], [0.0, 0.0, 19.23], [2.0, 4.14, 19.23], [2.0, 2.8, 21.23], [4.0, 1.47, 21.32], [4.0, 0.01, 23.47], [2.0, 4.23, 23.14], [1.99, 3.06, 25.17], [3.99, 1.77, 25.35], [3.99, 5.27, 7.66], [1.99, 9.63, 7.08], [2.0, 8.51, 9.17], [4.0, 7.22, 9.22], [0.0, 5.67, 11.26], [2.0, 9.79, 11.21], [2.0, 8.53, 13.23], [0.0, 7.24, 13.23], [0.0, 5.69, 15.23], [2.0, 9.83, 15.23], [2.0, 8.53, 17.23], [0.0, 7.24, 17.23], [0.0, 5.69, 19.23], [2.0, 9.83, 19.23], [2.0, 8.45, 21.09], [4.0, 7.22, 21.19], [4.0, 5.73, 23.24], [2.0, 9.86, 22.93], [2.0, 8.31, 24.61], [0.0, 7.31, 25.24], [3.99, 10.95, 7.66], [1.99, 15.31, 7.08], [2.0, 14.2, 9.17], [4.0, 12.9, 9.22], [0.0, 11.36, 11.26], [2.0, 15.48, 11.21], [2.0, 14.22, 13.23], [0.0, 12.93, 13.23], [0.0, 11.38, 15.23], [2.0, 15.51, 15.23], [2.0, 14.22, 17.23], [0.0, 12.93, 17.23], [0.0, 11.38, 19.23], [2.0, 15.51, 19.23], [2.0, 14.31, 21.34], [4.0, 13.02, 21.19], [4.0, 11.34, 23.04], [1.99, 15.42, 23.56], [1.99, 13.6, 25.34], [3.99, 12.39, 25.27], [1.99, 16.88, 46.54], [3.99, 5.83, 46.68], [3.99, 1.51, 46.04], [1.99, 3.4, 46.01], [3.99, 1.53, 43.4], [1.99, 7.6, 43.29], [1.99, 3.41, 43.24], [3.99, 5.2, 42.97], [1.99, 3.23, 40.48], [3.99, 0.83, 40.2], [3.99, 5.1, 40.2], [1.99, 6.96, 39.92], [3.99, 4.94, 37.5], [1.99, 2.54, 37.22], [1.99, 6.81, 37.22], [3.99, 0.15, 36.94], [1.99, 6.66, 34.51], [3.99, 4.26, 34.23], [3.99, 17.06, 34.23], [1.99, 1.86, 33.96], [3.99, 16.92, 31.56], [1.99, 5.86, 31.35], [1.99, 1.63, 31.21], [3.99, 3.5, 30.69], [1.99, 1.07, 28.61], [3.99, 16.11, 27.19], [3.99, 2.78, 28.02], [1.99, 4.43, 27.05], [1.99, 8.35, 46.54], [3.99, 14.37, 46.68], [3.99, 10.04, 46.04], [1.99, 11.93, 46.01], [3.99, 10.07, 43.4], [1.99, 16.13, 43.29], [1.99, 11.94, 43.24], [3.99, 13.74, 42.97], [1.99, 11.76, 40.48], [3.99, 9.36, 40.2], [3.99, 13.63, 40.2], [1.99, 15.5, 39.92], [3.99, 13.48, 37.5], [1.99, 11.08, 37.22], [1.99, 15.34, 37.22], [3.99, 8.68, 36.94], [1.99, 15.19, 34.51], [3.99, 12.79, 34.23], [3.99, 8.53, 34.23], [1.99, 10.39, 33.96], [3.99, 8.34, 31.47], [1.99, 14.57, 30.94], [1.99, 10.19, 31.15], [3.99, 12.02, 30.8], [1.99, 9.93, 28.37], [3.98, 7.16, 28.34], [3.99, 11.76, 28.07], [1.99, 13.72, 27.72]], "relaxed_positions_A": [[3.99, 16.64, 7.66], [1.99, 3.94, 7.08], [2.0, 2.82, 9.17], [4.0, 1.53, 9.22], [0.0, 17.05, 11.26], [2.0, 4.11, 11.21], [2.0, 2.84, 13.23], [0.0, 1.55, 13.23], [0.0, 0.0, 15.23], [2.0, 4.14, 15.23], [2.0, 2.84, 17.23], [0.0, 1.55, 17.23], [0.0, 0.0, 19.23], [2.0, 4.14, 19.23], [2.0, 2.81, 21.24], [4.0, 1.46, 21.34], [4.0, 0.0, 23.49], [2.0, 4.23, 23.17], [1.99, 3.05, 25.21], [3.99, 1.76, 25.38], [3.99, 5.27, 7.66], [1.99, 9.63, 7.08], [2.0, 8.51, 9.17], [4.0, 7.22, 9.22], [0.0, 5.67, 11.26], [2.0, 9.79, 11.21], [2.0, 8.53, 13.23], [0.0, 7.24, 13.23], [0.0, 5.69, 15.23], [2.0, 9.83, 15.23], [2.0, 8.53, 17.23], [0.0, 7.24, 17.23], [0.0, 5.69, 19.23], [2.0, 9.83, 19.23], [2.0, 8.45, 21.1], [4.0, 7.21, 21.2], [4.0, 5.73, 23.26], [2.0, 9.87, 22.95], [2.0, 8.34, 24.65], [-0.0, 7.33, 25.25], [3.99, 10.95, 7.66], [1.99, 15.31, 7.08], [2.0, 14.2, 9.17], [4.0, 12.9, 9.22], [0.0, 11.36, 11.26], [2.0, 15.48, 11.21], [2.0, 14.22, 13.23], [0.0, 12.93, 13.23], [0.0, 11.38, 15.23], [2.0, 15.51, 15.23], [2.0, 14.22, 17.23], [0.0, 12.93, 17.23], [0.0, 11.38, 19.23], [2.0, 15.51, 19.23], [2.0, 14.32, 21.35], [4.0, 13.02, 21.2], [4.0, 11.34, 23.05], [2.0, 15.41, 23.58], [1.99, 13.57, 25.37], [3.99, 12.36, 25.3], [1.99, 16.92, 46.41], [3.99, 5.87, 46.55], [3.99, 1.54, 45.91], [1.99, 3.43, 45.89], [3.99, 1.57, 43.27], [1.99, 7.63, 43.16], [1.99, 3.44, 43.11], [3.99, 5.24, 42.85], [1.99, 3.26, 40.35], [3.99, 0.86, 40.08], [3.99, 5.13, 40.07], [1.99, 7.0, 39.8], [3.99, 4.98, 37.37], [1.99, 2.58, 37.09], [1.99, 6.84, 37.09], [3.99, 0.18, 36.81], [1.99, 6.69, 34.39], [3.99, 4.29, 34.11], [3.99, 17.09, 34.11], [1.99, 1.89, 33.83], [3.99, 16.96, 31.48], [1.99, 5.87, 31.26], [1.99, 1.63, 31.15], [3.99, 3.47, 30.65], [1.99, 1.09, 28.59], [3.99, 16.1, 27.21], [3.99, 2.77, 28.03], [1.99, 4.39, 27.11], [1.99, 8.39, 46.41], [3.99, 14.4, 46.55], [3.99, 10.08, 45.91], [1.99, 11.96, 45.89], [3.99, 10.1, 43.27], [1.99, 16.16, 43.16], [1.99, 11.97, 43.11], [3.99, 13.77, 42.85], [1.99, 11.8, 40.35], [3.99, 9.4, 40.08], [3.99, 13.66, 40.07], [1.99, 15.53, 39.8], [3.99, 13.51, 37.37], [1.99, 11.11, 37.09], [1.99, 15.38, 37.09], [3.99, 8.71, 36.81], [1.99, 15.22, 34.39], [3.99, 12.82, 34.11], [3.99, 8.56, 34.11], [1.99, 10.42, 33.83], [3.99, 8.39, 31.4], [1.99, 14.58, 30.89], [1.99, 10.21, 31.09], [3.99, 12.0, 30.75], [1.99, 9.97, 28.34], [3.98, 7.15, 28.33], [3.99, 11.75, 28.07], [1.99, 13.68, 27.74]], "largest_force_eV_per_A": 0.02}, "notes_on_the_results": {"warnings": ["In the slab of RbTmS₂, the elements' potentials have shifted from the bulk's by amounts that differ by 0.63 eV, and their mean places its edges.", "The crystals have begun to react or mix, and the values include that. These atoms have lost at least half of their shortest bonds to their own crystal, and are bonded to the other: 1 S of RbTmS₂ (from Rb to Al)."]}, "run_times": ["structure search with the learned potential PET-MAD and D3 (116 atoms): 132 s on 16 vCPUs (AMD EPYC).", "r²SCAN+rVV10 potentials and edges of a bulk crystal in our DFT code, 2 runs (4 atoms): 5 to 6 s each on 16 vCPUs (AMD EPYC).", "HSE06 band edges of a bulk crystal in our DFT code (4 atoms): 7 s on 16 vCPUs (AMD EPYC).", "HSE06 band edges of a bulk crystal in our DFT code (4 atoms): 45 s on 16 vCPUs (AMD EPYC).", "r²SCAN+rVV10 relaxation of a slab in our DFT code, 5 runs (56 to 116 atoms): 39 to 343 s each on 16 vCPUs (AMD EPYC, Intel Xeon).", "r²SCAN+rVV10 single point of a slab in our DFT code, 5 runs (56 to 116 atoms): 23 to 187 s each on 16 vCPUs (AMD EPYC, Intel Xeon)."]}